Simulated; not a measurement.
{"material": "Fm-3m Ir(100) on P-4m2 InGaP₂(112) [zincblende (110)]", "family": "metals on semiconductors and insulators", "design": {"substrate": "InGaP2", "film": "Ir", "fit": 1}, "method": "One abrupt interface between two stoichiometric slabs in vacuum, at 0 K, with the film strained to the substrate. Indices are on the axes of each space group's standard setting. Each crystal was relaxed beforehand in r²SCAN+rVV10 in VASP. The learned potential PET-MAD ranked its faces and endings, and with D3 chose the arrangement, and but for magnetic metals and some other magnets set the film's thinning and inner displacements and each slab's far face, which DFT holds as they are. r²SCAN+rVV10 in our DFT code (PAW, 480 eV, dipole correction) relaxed up to 6 Å on each side of the interface, and the same atoms of each slab alone, for up to three pairs of endings. The values are those of the pair with the highest work of separation less the cost of its two cuts, which is the potential's less what the bare slabs gain in DFT. Band edges are those of the unstrained bulk crystals in HSE06, plus any spin–orbit shift from r²SCAN in VASP, lined up by the atoms' potentials in each slab's middle, and followed to the interface along any field there.", "check_against_measurements": {"summary": "The barriers were compared with published measurements on 249 pairs, whatever face was measured and with a pair's two barriers related by its measured gap, and were 0.45 eV off for electrons and 0.53 for holes (root mean square), with the largest misses on wide gaps. Their differences between two substrates under one metal beat predicting none, though for electrons only narrowly without the gaps of over 5 eV, but those between two metals on one substrate didn't: they were 0.44 eV off against 0.38, though 70% of those measured at 0.2 eV or more had the right sign. The works were compared with those of 62 pairs, mostly from liquid drops on ceramics or glass and then raised by 28% (the median by which the solid metals' calculated surface energies exceed their liquids' measured surface tensions), and were 0.76 J/m² too high on average, most of all on nitrides, SiC and diamond, and their differences were worse than predicting none (1.04 against 0.54 J/m²). The dipole is unchecked. Where two metals' barriers were calculated to differ by 0.65 eV or more, the measured difference was typically a third of that, so a ranking of metals is the calculation's, and may not hold in real contacts. The 25 electron barriers that were calculated at 0.6 eV or less, with 1.5 eV or more for holes, were 0.5 eV too low on average. About a fifth of the library was added after this comparison: most of its magnets, ordered alloys and semimetals, every crystal of over 24 atoms, and those with Pr, Nd or a noble gas. Eleven electron barriers with those metals, seven of them Cr's, were then 0.77 eV off, or 0.43 without Cr on BN, which was 2.2 eV too low. Three more were stopped unfinished.", "properties": {"electron barrier": {"bar": "missed, with an error in a change of substrate of 0.63 eV, against a bar of 0.40 and 1.31 for predicting no change", "least_change_taken_as_resolved": "0.65 eV"}, "hole barrier": {"bar": "missed, with an error in a change of substrate of 0.80 eV, against a bar of 0.40 and 1.71 for predicting no change", "least_change_taken_as_resolved": "0.8 eV"}}, "failed": {"a barrier's change between two metals on one substrate": "an error of 0.44 eV, against a bar of 0.40 and 0.38 for predicting no change", "work of separation": "an error in a change of 1.04 J/m², against a bar of 0.45 and 0.54 for predicting no change"}}, "known_limit": "Against measurements of liquid metals on crystals with a gap, this method's works of separation did worse than predicting no change. They are those of ideal, clean faces, and can be many times the measured ones, above all on diamond, SiC and nitrides.", "warnings": ["InGaP₂ is a small ordered cell, which stands for a crystal whose mixed atoms are usually disordered. Its gap and band edges may differ from a random one's by a few tenths of an eV.", "Nothing tests how far the two crystals would react in time, or whether this interface could be grown. Other faces, endings or oxygen contents can give very different values."], "caution": "Some of these results are doubtful; see the notes after them.", "substrate": {"formula": "InGaP2", "space_group": "P-4m2", "lattice_lengths_A": [3.985, 3.985, 5.709], "face": "(112)", "cells_in_the_ending": 1, "outer_planes_before_relaxing": "InGaP₂, InGaP₂ at 2.1 Å", "on_the_relaxed_bare_face": "each element's outermost atom lies at a depth of 0.0 Å for P, 0.7 Å for In and 0.8 Å for Ga", "hse06_gap_eV": 1.78, "r2scan_rvv10_gap_without_spin_orbit_coupling_eV": 1.39, "spin_orbit_coupling_included": true, "bare_ionisation_energy_eV": 5.57, "bare_electron_affinity_eV": 3.79}, "film": {"formula": "Ir", "space_group": "Fm-3m", "lattice_lengths_A": [3.833, 3.833, 3.833], "face": "(100)", "cells_in_the_ending": 1, "outer_planes_before_relaxing": "Ir, Ir at 1.9 Å", "note": "The lattice lengths are the unstrained crystal's, and the bare levels the strained film's.", "bare_work_function_eV": 5.72}, "fit": "6 cells of Ir(100) on 1 of InGaP₂(112), with [011] along [1-10], in 45.2 Å² and 86 atoms; the film is strained by +4.0% and −1.3% in the plane and −1.0% along its normal", "values": {"electron_barrier_eV": 0.49, "hole_barrier_eV": 1.29, "work_of_separation_J_per_m2": 3.96, "shortest_distance_across_A": 2.27, "interface_dipole_eV": 1.44}, "standard_errors": {}, "definitions": {"electron_barrier_eV": "The substrate's conduction edge less the Fermi level.", "hole_barrier_eV": "The Fermi level less the substrate's valence edge.", "work_of_separation_J_per_m2": "The energy to part the interface into two relaxed slabs, with the film still strained.", "shortest_distance_across_A": "The shortest distance between an atom of the substrate and one of the film.", "interface_dipole_eV": "How far joining raises the film's levels against the substrate's, from where a common vacuum level puts them."}, "search": ["the learned potential PET-MAD, with D3's dispersion, relaxed 32 placings, and has a work of separation of 3.69 J/m² for this one", "InGaP₂ ends, before relaxing and in one cell of its face, in InGaP₂, InGaP₂ at 2.1 Å", "InGaP₂'s indices are on its ordered cell's axes, and its (112) is the (110) face of its parent zincblende"], "other_endings": [], "bonding": "shortest distance across 2.27 Å (Ir–P, the film's atom first); contacts within 1.17 times their covalent radii and 0.7 Å of both atoms' shortest: Ir–P 17.7 per nm² at 2.27–2.46 Å, Ir–Ga 8.8 per nm² at 2.49–2.61 Å, Ir–In 6.6 per nm² at 2.58–2.82 Å", "structure": {"cell_A": [[5.635, 0.0, 0.0], [0.0, 8.022, 0.0], [0.0, 0.0, 48.0]], "symbols": "P In Ga P P In Ga P P In Ga P P In Ga P P In Ga P P In Ga P P In Ga P P In Ga P P In Ga P P In Ga P P In Ga P Ir Ir Ir Ir Ir Ir Ir Ir Ir Ir Ir Ir Ir Ir Ir Ir Ir Ir Ir Ir Ir Ir Ir Ir Ir Ir Ir Ir Ir Ir Ir Ir Ir Ir Ir Ir Ir Ir Ir Ir Ir Ir", "substrate_atoms": 44, "positions_from_the_learned_potential_A": [[4.18, 1.66, 7.24], [5.26, 3.82, 7.91], [5.23, 7.75, 7.97], [3.95, 5.89, 7.4], [1.4, 7.71, 9.46], [2.82, 1.78, 9.42], [2.81, 5.79, 9.49], [1.41, 3.87, 9.64], [4.22, 5.73, 11.44], [5.62, 7.84, 11.57], [5.62, 3.8, 11.56], [4.18, 1.89, 11.59], [1.41, 3.74, 13.46], [2.82, 5.83, 13.54], [2.82, 1.82, 13.54], [1.41, 7.92, 13.63], [4.23, 1.76, 15.46], [-0.0, 3.85, 15.55], [-0.0, 7.86, 15.55], [4.23, 5.95, 15.63], [1.41, 7.8, 17.47], [2.82, 1.87, 17.55], [2.82, 5.89, 17.55], [1.41, 3.97, 17.64], [4.23, 5.83, 19.47], [-0.0, 7.92, 19.56], [-0.0, 3.91, 19.56], [4.23, 1.99, 19.64], [1.41, 3.85, 21.48], [2.82, 5.94, 21.56], [2.82, 1.93, 21.56], [1.41, 0.01, 21.65], [4.28, 1.89, 23.45], [0.04, 3.99, 23.59], [5.55, 7.95, 23.46], [4.18, 6.03, 23.74], [1.34, 7.91, 25.3], [2.96, 1.85, 25.56], [2.76, 6.03, 25.7], [1.54, 3.99, 25.64], [3.35, 6.13, 28.05], [0.46, 0.67, 27.46], [0.61, 3.85, 27.76], [3.35, 1.23, 28.1], [1.96, 5.0, 40.76], [3.37, 3.67, 38.96], [1.96, 5.01, 37.05], [3.36, 3.67, 35.14], [1.96, 5.01, 33.25], [3.38, 3.67, 31.34], [1.95, 5.0, 29.53], [1.96, 2.33, 40.76], [3.37, 1.0, 38.96], [1.96, 2.33, 37.05], [3.36, 1.0, 35.14], [1.97, 2.33, 33.23], [3.39, 0.99, 31.35], [1.94, 2.36, 29.47], [1.96, 7.68, 40.76], [3.37, 6.34, 38.96], [1.96, 7.68, 37.05], [3.36, 6.35, 35.14], [1.94, 7.69, 33.22], [3.39, 6.35, 31.39], [1.99, 7.66, 29.39], [4.78, 5.0, 40.76], [0.55, 3.67, 38.96], [4.78, 5.01, 37.05], [0.55, 3.67, 35.14], [4.76, 5.01, 33.26], [0.52, 3.67, 31.4], [4.8, 4.99, 29.45], [4.78, 2.33, 40.76], [0.55, 1.0, 38.96], [4.78, 2.33, 37.05], [0.55, 1.0, 35.14], [4.76, 2.32, 33.24], [0.54, 1.01, 31.31], [4.87, 2.36, 29.32], [4.78, 7.68, 40.76], [0.55, 6.34, 38.96], [4.78, 7.68, 37.05], [0.55, 6.35, 35.14], [4.8, 7.69, 33.23], [0.54, 6.34, 31.32], [4.7, 7.64, 29.36]], "relaxed_positions_A": [[4.18, 1.66, 7.24], [5.26, 3.82, 7.91], [5.23, 7.75, 7.97], [3.95, 5.89, 7.4], [1.4, 7.71, 9.46], [2.82, 1.78, 9.42], [2.81, 5.79, 9.49], [1.41, 3.87, 9.64], [4.22, 5.73, 11.44], [5.62, 7.84, 11.57], [5.62, 3.8, 11.56], [4.18, 1.89, 11.59], [1.41, 3.74, 13.46], [2.82, 5.83, 13.54], [2.82, 1.82, 13.54], [1.41, 7.92, 13.63], [4.23, 1.76, 15.46], [0.0, 3.85, 15.55], [0.0, 7.86, 15.55], [4.23, 5.95, 15.63], [1.41, 7.8, 17.47], [2.82, 1.87, 17.55], [2.82, 5.89, 17.55], [1.41, 3.97, 17.64], [4.23, 5.83, 19.47], [0.0, 7.92, 19.56], [0.0, 3.91, 19.56], [4.23, 1.99, 19.64], [1.41, 3.85, 21.48], [2.82, 5.94, 21.56], [2.82, 1.93, 21.56], [1.41, 0.01, 21.65], [4.28, 1.89, 23.45], [0.05, 3.99, 23.61], [5.55, 7.95, 23.47], [4.18, 6.04, 23.73], [1.33, 7.92, 25.31], [2.94, 1.84, 25.56], [2.77, 6.04, 25.71], [1.55, 3.99, 25.65], [3.35, 6.15, 28.07], [0.46, 0.69, 27.47], [0.6, 3.84, 27.79], [3.34, 1.22, 28.1], [1.96, 5.0, 40.77], [3.37, 3.67, 38.97], [1.96, 5.01, 37.06], [3.37, 3.67, 35.15], [1.96, 5.01, 33.25], [3.37, 3.67, 31.36], [1.96, 5.01, 29.53], [1.96, 2.33, 40.77], [3.37, 1.0, 38.97], [1.96, 2.33, 37.06], [3.37, 1.0, 35.15], [1.97, 2.33, 33.24], [3.38, 0.99, 31.36], [1.94, 2.36, 29.48], [1.96, 7.68, 40.77], [3.37, 6.34, 38.97], [1.96, 7.68, 37.06], [3.37, 6.35, 35.15], [1.94, 7.69, 33.23], [3.38, 6.35, 31.39], [1.99, 7.67, 29.37], [4.78, 5.0, 40.77], [0.55, 3.67, 38.97], [4.78, 5.01, 37.06], [0.55, 3.67, 35.15], [4.76, 5.01, 33.26], [0.53, 3.67, 31.39], [4.79, 5.0, 29.46], [4.78, 2.33, 40.77], [0.55, 1.0, 38.97], [4.78, 2.33, 37.06], [0.55, 1.0, 35.15], [4.76, 2.33, 33.25], [0.54, 0.99, 31.34], [4.84, 2.36, 29.38], [4.78, 7.68, 40.77], [0.55, 6.34, 38.97], [4.78, 7.68, 37.06], [0.55, 6.35, 35.15], [4.79, 7.69, 33.24], [0.54, 6.36, 31.34], [4.71, 7.65, 29.37]], "largest_force_eV_per_A": 0.06}, "notes_on_the_results": {"warnings": ["The joined cell has rearranged, moving an atom of P in InGaP₂ by 1.3 Å, and another search could end elsewhere.", "The crystals have begun to react or mix, and the values include that. These atoms have lost at least half of their shortest bonds to their own crystal, and are bonded to the other: 1 P of InGaP₂ (from Ga to Ir) and 1 Ga of InGaP₂ (from P to Ir)."]}, "run_times": ["structure search with the learned potential PET-MAD and D3 (86 atoms): 155 s on 16 vCPUs (AMD EPYC).", "r²SCAN+rVV10 potentials and edges of a bulk crystal in our DFT code (4 atoms): 5 s on 16 vCPUs (AMD EPYC).", "HSE06 band edges of a bulk crystal in our DFT code (4 atoms): 8 s on 16 vCPUs (AMD EPYC).", "r²SCAN+rVV10 relaxation of a slab in our DFT code, 3 runs (42 to 86 atoms): 28 to 477 s each on 16 vCPUs (Intel Xeon).", "r²SCAN+rVV10 single point of a slab in our DFT code, 3 runs (42 to 86 atoms): 37 to 237 s each on 16 vCPUs (Intel Xeon)."]}